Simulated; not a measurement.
{"formula": "Fr2PBr5", "space_group": "I4mm", "property": "band gap", "method": {"name": "HSE06, without phonons or spin–orbit coupling, but for the values that name the coupling", "program": "dft", "known_error": "In our tests on 150 semiconductors to which it gave 1 to 4 eV, HSE06 missed the measured gap by 0.3 eV on average, and was up to about 1 eV too narrow in ionic ones."}, "notes": ["The change that spin–orbit coupling makes to the gap is from HSE06 made self-consistent with it.", "Coordinates of k are in the reciprocal axes of the conventional cell.", "The remaining notes are on the crystal's structure and ground state.", "Nearly all the compounds of Fr from which the hull is built are copies of like elements' compounds, so a missing competing phase is likelier than usual."], "structure": {"cell": {"a": 7.937, "c": 9.897}, "sites": [["Fr", "4b", 0, 0.5, 0], ["P", "2a", 0, 0, 0.2331], ["Br", "2a", 0, 0, 0.004], ["Br", "8c", 0.231, 0.231, 0.2498]], "relaxed_in": "r²SCAN+rVV10", "starting_structure": "a guess, made by putting other elements into another crystal's structure, with its cell estimated from like compounds, by learned potentials and a fit to DFT's volumes"}, "values": {"band_gap_eV": 3.14, "gap_type": "indirect", "valence_top_at": "zone-boundary point k = (0.5, 0.5, 0.5)", "conduction_bottom_at": "zone-boundary point k = (0.5, 0, 0.5)", "least_direct_gap_eV": 3.38, "least_direct_gap_at": "zone-boundary point k = (0.5, 0, 0.5)", "band_gap_with_spin_orbit_eV": 3.11, "least_direct_gap_with_spin_orbit_eV": 3.34}, "ground_state": {"method": "r²SCAN+rVV10", "program": "dft", "energy_above_hull_meV_per_atom": 40, "band_gap_eV": 2.54, "band_gap_with_spin_orbit_eV": 2.52, "magnetic_order": "none"}, "run_times": {"this_property": ["HSE06 single point with band energies, 2 runs (8 atoms): 13 s (16 k-points, bands at 2 k-points) and 24 s (3×3×3 k-mesh, bands at 4 k-points) on 16 vCPUs (Intel Xeon).", "HSE06+SOC single point with band energies (8 atoms, 16 k-points, bands at 2 k-points): 4.5 min on 32 vCPUs (Intel Xeon).", "Together these used 2.5 vCPU-hours."]}}